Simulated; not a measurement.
{"material": "Fm-3m ZrN(100) on Ia-3 La₂O₃(110)", "family": "metals on semiconductors and insulators", "design": {"substrate": "La2O3 Ia-3", "film": "ZrN", "fit": 1}, "method": "One abrupt interface between two stoichiometric slabs in vacuum, at 0 K, with the film strained to the substrate. Indices are on the axes of each space group's standard setting. Each crystal was relaxed beforehand in r²SCAN+rVV10 in VASP. The learned potential PET-MAD ranked its faces and endings, and with D3 chose the arrangement, and but for magnetic metals and some other magnets set the film's thinning and inner displacements and each slab's far face, which DFT holds as they are. r²SCAN+rVV10 in our DFT code (PAW, 480 eV, dipole correction) relaxed up to 6 Å on each side of the interface, and the same atoms of each slab alone, for up to three pairs of endings. The values are those of the pair with the highest work of separation less the cost of its two cuts, which is the potential's less what the bare slabs gain in DFT. Band edges are those of the unstrained bulk crystals in HSE06, plus any spin–orbit shift from r²SCAN in VASP, lined up by the atoms' potentials in each slab's middle, and followed to the interface along any field there.", "check_against_measurements": {"summary": "The barriers were compared with published measurements on 249 pairs, whatever face was measured and with a pair's two barriers related by its measured gap, and were 0.45 eV off for electrons and 0.53 for holes (root mean square), with the largest misses on wide gaps. Their differences between two substrates under one metal beat predicting none, though for electrons only narrowly without the gaps of over 5 eV, but those between two metals on one substrate didn't: they were 0.44 eV off against 0.38, though 70% of those measured at 0.2 eV or more had the right sign. The works were compared with those of 62 pairs, mostly from liquid drops on ceramics or glass and then raised by 28% (the median by which the solid metals' calculated surface energies exceed their liquids' measured surface tensions), and were 0.76 J/m² too high on average, most of all on nitrides, SiC and diamond, and their differences were worse than predicting none (1.04 against 0.54 J/m²). The dipole is unchecked. Where two metals' barriers were calculated to differ by 0.65 eV or more, the measured difference was typically a third of that, so a ranking of metals is the calculation's, and may not hold in real contacts. The 25 electron barriers that were calculated at 0.6 eV or less, with 1.5 eV or more for holes, were 0.5 eV too low on average. About a fifth of the library was added after this comparison: most of its magnets, ordered alloys and semimetals, every crystal of over 24 atoms, and those with Pr, Nd or a noble gas. Eleven electron barriers with those metals, seven of them Cr's, were then 0.77 eV off, or 0.43 without Cr on BN, which was 2.2 eV too low. Three more were stopped unfinished.", "properties": {"electron barrier": {"bar": "missed, with an error in a change of substrate of 0.63 eV, against a bar of 0.40 and 1.31 for predicting no change", "least_change_taken_as_resolved": "0.65 eV"}, "hole barrier": {"bar": "missed, with an error in a change of substrate of 0.80 eV, against a bar of 0.40 and 1.71 for predicting no change", "least_change_taken_as_resolved": "0.8 eV"}}, "failed": {"a barrier's change between two metals on one substrate": "an error of 0.44 eV, against a bar of 0.40 and 0.38 for predicting no change", "work of separation": "an error in a change of 1.04 J/m², against a bar of 0.45 and 0.54 for predicting no change"}}, "known_limit": "Against measurements of liquid metals on crystals with a gap, this method's works of separation did worse than predicting no change. They are those of ideal, clean faces, and can be many times the measured ones, above all on diamond, SiC and nitrides.", "warnings": ["Only those faces of La₂O₃ that have small cells were tried, so it may have one of lower energy.", "Nothing tests how far the two crystals would react in time, or whether this interface could be grown. Other faces, endings or oxygen contents can give very different values."], "caution": "Some of these results are doubtful; see the notes after them.", "substrate": {"formula": "La2O3", "space_group": "Ia-3", "lattice_lengths_A": [11.335, 11.335, 11.335], "face": "(110)", "cells_in_the_ending": 1, "outer_planes_before_relaxing": "LaO₃, La₃O₃ at 0.4 Å, La₃O₄ at 2.2 Å, LaO₂ at 2.5 Å", "on_the_relaxed_bare_face": "each element's outermost atom lies at a depth of 0.0 Å for O and 0.1 Å for La", "hse06_gap_eV": 4.91, "r2scan_rvv10_gap_without_spin_orbit_coupling_eV": 3.78, "spin_orbit_coupling_included": true, "bare_ionisation_energy_eV": 5.17, "bare_electron_affinity_eV": 0.26}, "film": {"formula": "ZrN", "space_group": "Fm-3m", "lattice_lengths_A": [4.58, 4.58, 4.58], "face": "(100)", "cells_in_the_ending": 1, "outer_planes_before_relaxing": "ZrN, ZrN at 2.3 Å", "on_the_relaxed_bare_face": "each element's outermost atom lies at a depth of 0.0 Å for N and 0.2 Å for Zr", "note": "The lattice lengths are the unstrained crystal's, and the bare levels the strained film's.", "bare_work_function_eV": 2.14}, "fit": "9 cells of ZrN(100) on 1 of La₂O₃(110), with [011] along [1-1-1], in 90.8 Å² and 208 atoms; the film is strained by +1.0% and −4.8% in the plane and +0.7% along its normal", "values": {"electron_barrier_eV": 0.43, "hole_barrier_eV": 4.48, "work_of_separation_J_per_m2": 1.12, "shortest_distance_across_A": 2.15, "interface_dipole_eV": 1.45}, "standard_errors": {"work_of_separation_J_per_m2": 0.01, "electron_barrier_eV": 0.13, "hole_barrier_eV": 0.13, "interface_dipole_eV": 0.07, "shortest_distance_across_A": 0.07}, "definitions": {"electron_barrier_eV": "The substrate's conduction edge less the Fermi level.", "hole_barrier_eV": "The Fermi level less the substrate's valence edge.", "work_of_separation_J_per_m2": "The energy to part the interface into two relaxed slabs, with the film still strained.", "shortest_distance_across_A": "The shortest distance between an atom of the substrate and one of the film.", "interface_dipole_eV": "How far joining raises the film's levels against the substrate's, from where a common vacuum level puts them.", "standard_errors": "Rough allowances for tied endings, a field in a slab, charge in r²SCAN's bands or a semimetal's gap on the k-mesh. They aren't statistical, and leave out the method's own error."}, "search": ["the learned potential PET-MAD, with D3's dispersion, relaxed 32 placings of 2 pairs of endings, and has a work of separation of 1.18 J/m² for this one", "La₂O₃ ends, before relaxing and in one cell of its face, in LaO₃, La₃O₃ at 0.4 Å, La₃O₄ at 2.2 Å, LaO₂ at 2.5 Å", "ZrN ends, before relaxing and in one cell of its face, in ZrN, ZrN at 2.3 Å"], "other_endings": ["in the same DFT with La₂O₃ ending in La₃O₄, LaO₂ at 0.4 Å, LaO₃ at 2.0 Å, La₃O₃ at 2.4 Å, which ranks 0.01 J/m² behind: electron barrier 0.69 eV, hole barrier 4.22 eV, dipole +1.31 eV and work of separation 1.11 J/m², with a bare ionisation energy of 5.04 eV for La₂O₃ and Zr–O nearest across (its joined cell's furthest atom, of O, moved 0.84 Å)", "another pair of endings ties with the first, in this ranking or in the potential's alone, so its values could have come first"], "bonding": "shortest distance across 2.15 Å (Zr–O, the film's atom first); contacts within 1.17 times their covalent radii and 0.7 Å of both atoms' shortest: Zr–O 4.4 per nm² at 2.15–2.45 Å, N–La 5.5 per nm² at 2.62–3.21 Å, Zr–La 2.2 per nm² at 3.26–3.41 Å", "structure": {"cell_A": [[9.816, 0.0, 0.0], [-3.272, 9.255, 0.0], [0.0, 0.0, 46.08]], "symbols": "La O O O La La O O O La O La O O La La O O La O La O O O La La O O O La O La O O La La O O La O La O O O La La O O O La O La O O La La O O La O La O O O La La O O O La O La O O La La O O La O La O O O La La O O O La O La O O La La O O La O Zr N Zr N Zr N Zr N Zr N Zr N Zr N Zr N Zr N Zr N Zr N Zr N Zr N Zr N Zr N Zr N Zr N Zr N Zr N Zr N Zr N Zr N Zr N Zr N Zr N Zr N Zr N Zr N Zr N Zr N Zr N Zr N Zr N Zr N Zr N Zr N Zr N Zr N Zr N Zr N Zr N Zr N Zr N Zr N Zr N Zr N Zr N Zr N Zr N Zr N Zr N Zr N Zr N Zr N", "substrate_atoms": 100, "positions_from_the_learned_potential_A": [[1.87, 5.61, 6.86], [5.87, 8.56, 6.96], [5.57, 0.93, 6.91], [4.21, 5.54, 7.04], [4.71, 3.2, 7.1], [-1.84, 7.83, 7.07], [6.94, 3.51, 7.36], [2.18, 3.46, 7.26], [-0.43, 5.98, 7.15], [7.86, 1.27, 7.26], [-0.83, 9.18, 8.58], [4.75, 7.07, 8.66], [2.24, 6.88, 8.74], [-0.58, 2.4, 8.89], [-1.57, 4.6, 8.88], [1.6, 9.25, 8.93], [7.16, 6.83, 8.98], [4.27, 2.35, 9.21], [1.77, 2.19, 9.19], [7.27, 0.12, 9.23], [-1.45, 7.96, 10.77], [7.11, 3.47, 10.81], [4.34, 5.98, 10.79], [-0.54, 5.66, 10.92], [1.82, 6.04, 10.97], [8.34, 1.43, 10.97], [2.22, 3.69, 11.04], [0.87, 8.36, 11.11], [0.89, 0.88, 11.12], [4.74, 3.62, 11.18], [4.17, 9.25, 12.65], [7.99, 4.76, 12.72], [-2.49, 7.17, 12.74], [4.06, 2.02, 12.86], [4.91, 6.94, 12.95], [1.64, 2.31, 12.95], [-0.78, 2.61, 13.04], [2.49, 6.72, 13.16], [1.82, 9.12, 13.18], [5.65, 4.64, 13.25], [8.37, 1.02, 14.73], [2.38, 3.73, 14.8], [-0.9, 5.52, 14.81], [1.04, 0.95, 14.89], [-1.82, 7.83, 14.96], [4.72, 3.21, 14.96], [0.55, 8.24, 15.02], [5.5, 7.94, 15.1], [5.99, 1.17, 15.11], [1.45, 5.92, 15.18], [5.76, 4.56, 16.66], [1.45, 2.45, 16.73], [8.77, 2.27, 16.75], [2.72, 7.07, 16.87], [4.91, 0.0, 16.96], [-1.64, 4.63, 16.96], [3.82, 2.18, 17.05], [-2.23, 6.98, 17.17], [5.09, 6.81, 17.19], [0.78, 4.7, 17.26], [5.09, 3.34, 18.73], [0.55, 8.09, 18.81], [1.04, 1.32, 18.82], [5.99, 1.01, 18.9], [8.37, 1.42, 18.96], [1.82, 6.05, 18.96], [5.5, 8.3, 19.03], [7.44, 3.73, 19.11], [4.17, 5.53, 19.12], [-1.82, 8.23, 19.19], [0.84, 4.61, 20.62], [4.75, 0.15, 20.73], [4.12, 2.54, 20.81], [7.32, 6.65, 20.89], [1.66, 2.34, 20.86], [4.9, 6.96, 20.93], [2.51, 7.26, 21.05], [9.03, 2.05, 21.29], [-1.47, 4.47, 21.14], [2.37, 0.01, 21.29], [1.85, 5.63, 22.68], [5.66, 8.38, 22.98], [5.7, 0.93, 22.92], [4.38, 5.57, 22.83], [4.74, 3.27, 23.03], [-1.8, 7.84, 22.9], [7.18, 3.58, 23.16], [2.25, 3.28, 22.97], [-0.53, 5.84, 23.07], [8.0, 1.31, 23.38], [-0.69, 9.08, 24.52], [4.73, 7.08, 24.72], [2.35, 6.93, 24.51], [-0.34, 2.69, 25.27], [-1.44, 4.68, 24.84], [1.63, 9.02, 24.82], [6.82, 6.29, 25.36], [3.88, 2.78, 25.33], [1.8, 1.95, 24.82], [7.16, 0.05, 25.38], [-1.42, 7.69, 39.01], [6.76, 6.15, 39.22], [-3.06, 9.23, 36.8], [-1.42, 7.69, 36.84], [-1.42, 7.69, 34.52], [0.22, 9.23, 34.52], [-3.05, 9.23, 32.21], [-1.42, 7.69, 32.21], [-1.44, 7.68, 29.94], [-3.05, 9.23, 29.9], [-3.05, 9.22, 27.76], [-1.41, 7.69, 27.62], [-1.42, 4.6, 39.01], [6.76, 3.06, 39.22], [6.76, 6.14, 36.8], [-1.42, 4.6, 36.84], [-1.42, 4.6, 34.52], [0.22, 6.14, 34.52], [6.76, 6.14, 32.21], [-1.42, 4.6, 32.21], [-1.42, 4.6, 29.89], [6.76, 6.14, 29.87], [6.77, 6.17, 27.51], [-1.43, 4.61, 27.48], [8.4, 1.52, 39.01], [3.49, 9.23, 39.22], [6.76, 3.06, 36.8], [8.4, 1.52, 36.84], [8.4, 1.52, 34.52], [0.22, 3.06, 34.52], [6.76, 3.06, 32.21], [8.4, 1.52, 32.21], [8.4, 1.51, 29.95], [6.76, 3.06, 29.9], [6.74, 3.04, 27.77], [8.39, 1.52, 27.69], [1.85, 7.69, 39.01], [0.22, 6.15, 39.22], [0.22, 9.23, 36.8], [1.85, 7.69, 36.84], [1.85, 7.69, 34.52], [3.49, 9.23, 34.52], [0.22, 9.23, 32.21], [1.85, 7.69, 32.21], [1.86, 7.7, 29.92], [0.21, 9.23, 29.92], [0.16, 9.22, 27.79], [1.83, 7.72, 27.52], [1.85, 4.6, 39.01], [0.22, 3.06, 39.22], [0.22, 6.14, 36.8], [1.85, 4.6, 36.84], [1.85, 4.6, 34.52], [3.49, 6.14, 34.52], [0.22, 6.14, 32.21], [1.85, 4.6, 32.21], [1.86, 4.57, 29.9], [0.22, 6.14, 29.9], [0.25, 6.17, 27.75], [1.86, 4.59, 27.51], [1.85, 1.52, 39.01], [-3.05, 9.23, 39.22], [0.22, 3.06, 36.8], [1.85, 1.52, 36.84], [1.85, 1.52, 34.52], [3.49, 3.06, 34.52], [0.22, 3.06, 32.21], [1.85, 1.52, 32.21], [1.85, 1.54, 29.9], [0.21, 3.06, 29.87], [0.16, 3.05, 27.56], [1.85, 1.52, 27.47], [5.13, 7.69, 39.01], [3.49, 6.15, 39.22], [3.49, 9.23, 36.8], [5.12, 7.69, 36.84], [5.13, 7.69, 34.52], [-3.05, 9.23, 34.52], [3.49, 9.23, 32.21], [5.13, 7.69, 32.21], [5.13, 7.68, 29.91], [3.5, 9.23, 29.88], [3.57, 9.24, 27.55], [5.12, 7.67, 27.53], [5.13, 4.6, 39.01], [3.49, 3.06, 39.22], [3.49, 6.14, 36.8], [5.12, 4.6, 36.84], [5.13, 4.6, 34.52], [6.76, 6.14, 34.52], [3.49, 6.14, 32.21], [5.13, 4.6, 32.21], [5.12, 4.6, 29.92], [3.49, 6.14, 29.89], [3.43, 6.14, 27.76], [5.12, 4.61, 27.57], [5.13, 1.52, 39.01], [0.22, 9.23, 39.22], [3.49, 3.06, 36.8], [5.12, 1.52, 36.84], [5.13, 1.52, 34.52], [6.76, 3.06, 34.52], [3.49, 3.06, 32.21], [5.13, 1.52, 32.21], [5.12, 1.52, 29.92], [3.5, 3.06, 29.85], [3.59, 3.06, 27.41], [5.16, 1.49, 27.59]], "relaxed_positions_A": [[1.87, 5.61, 6.86], [5.87, 8.56, 6.96], [5.57, 0.93, 6.91], [4.21, 5.54, 7.04], [4.71, 3.2, 7.1], [-1.84, 7.83, 7.07], [6.94, 3.51, 7.36], [2.18, 3.46, 7.26], [-0.43, 5.98, 7.15], [7.86, 1.27, 7.26], [-0.83, 9.18, 8.58], [4.75, 7.07, 8.66], [2.24, 6.88, 8.74], [-0.58, 2.4, 8.89], [-1.57, 4.6, 8.88], [1.6, 9.25, 8.93], [7.16, 6.83, 8.98], [4.27, 2.35, 9.21], [1.77, 2.19, 9.19], [7.27, 0.12, 9.23], [-1.45, 7.96, 10.77], [7.11, 3.47, 10.81], [4.34, 5.98, 10.79], [-0.54, 5.66, 10.92], [1.82, 6.04, 10.97], [8.34, 1.43, 10.97], [2.22, 3.69, 11.04], [0.87, 8.36, 11.11], [0.89, 0.88, 11.12], [4.74, 3.62, 11.18], [4.17, 9.25, 12.65], [7.99, 4.76, 12.72], [-2.49, 7.17, 12.74], [4.06, 2.02, 12.86], [4.91, 6.94, 12.95], [1.64, 2.31, 12.95], [-0.78, 2.61, 13.04], [2.49, 6.72, 13.16], [1.82, 9.12, 13.18], [5.65, 4.64, 13.25], [8.37, 1.02, 14.73], [2.38, 3.73, 14.8], [-0.9, 5.52, 14.81], [1.04, 0.95, 14.89], [-1.82, 7.83, 14.96], [4.72, 3.21, 14.96], [0.55, 8.24, 15.02], [5.5, 7.94, 15.1], [5.99, 1.17, 15.11], [1.45, 5.92, 15.18], [5.76, 4.56, 16.66], [1.45, 2.45, 16.73], [8.77, 2.27, 16.75], [2.72, 7.07, 16.87], [4.91, 0.0, 16.96], [-1.64, 4.63, 16.96], [3.82, 2.18, 17.05], [-2.23, 6.98, 17.17], [5.09, 6.81, 17.19], [0.78, 4.7, 17.26], [5.09, 3.34, 18.73], [0.55, 8.09, 18.81], [1.04, 1.32, 18.82], [5.99, 1.01, 18.9], [8.37, 1.42, 18.96], [1.82, 6.05, 18.96], [5.5, 8.3, 19.03], [7.44, 3.73, 19.11], [4.17, 5.53, 19.12], [-1.82, 8.23, 19.19], [0.85, 4.6, 20.62], [4.74, 0.16, 20.76], [4.11, 2.54, 20.8], [7.31, 6.64, 20.88], [1.65, 2.32, 20.91], [4.9, 6.96, 20.96], [2.5, 7.26, 21.04], [9.02, 2.05, 21.26], [-1.46, 4.46, 21.18], [2.37, -0.01, 21.28], [1.86, 5.64, 22.7], [5.64, 8.36, 22.96], [5.69, 0.94, 22.92], [4.37, 5.56, 22.83], [4.73, 3.26, 23.08], [-1.82, 7.83, 22.95], [7.18, 3.59, 23.15], [2.24, 3.29, 22.99], [-0.53, 5.85, 23.05], [8.01, 1.33, 23.43], [-0.67, 9.07, 24.52], [4.71, 7.09, 24.74], [2.35, 6.96, 24.51], [-0.37, 2.66, 25.21], [-1.44, 4.69, 24.88], [1.63, 9.07, 24.87], [6.82, 6.33, 25.35], [3.9, 2.75, 25.31], [1.79, 1.94, 24.85], [7.18, 0.04, 25.37], [-1.41, 7.68, 39.01], [6.77, 6.14, 39.23], [-3.05, 9.22, 36.81], [-1.41, 7.68, 36.85], [-1.41, 7.68, 34.53], [0.22, 9.22, 34.53], [-3.05, 9.22, 32.22], [-1.41, 7.68, 32.22], [-1.43, 7.67, 29.95], [-3.05, 9.23, 29.91], [-3.05, 9.22, 27.74], [-1.42, 7.68, 27.65], [-1.41, 4.6, 39.01], [6.77, 3.05, 39.23], [6.77, 6.14, 36.81], [-1.41, 4.59, 36.85], [-1.41, 4.59, 34.53], [0.22, 6.14, 34.53], [6.77, 6.14, 32.22], [-1.41, 4.59, 32.22], [-1.41, 4.6, 29.87], [6.76, 6.13, 29.87], [6.77, 6.16, 27.51], [-1.43, 4.61, 27.5], [8.4, 1.51, 39.01], [3.49, 9.22, 39.23], [6.77, 3.05, 36.81], [8.4, 1.51, 36.85], [8.4, 1.51, 34.53], [0.22, 3.05, 34.53], [6.77, 3.05, 32.22], [8.4, 1.51, 32.22], [8.4, 1.51, 29.96], [6.76, 3.05, 29.89], [6.75, 3.04, 27.74], [8.4, 1.51, 27.71], [1.86, 7.68, 39.01], [0.22, 6.14, 39.23], [0.22, 9.22, 36.81], [1.86, 7.68, 36.85], [1.86, 7.68, 34.53], [3.49, 9.22, 34.53], [0.22, 9.22, 32.22], [1.86, 7.68, 32.22], [1.87, 7.69, 29.92], [0.21, 9.22, 29.93], [0.15, 9.21, 27.77], [1.85, 7.72, 27.54], [1.86, 4.6, 39.01], [0.22, 3.05, 39.23], [0.22, 6.14, 36.81], [1.86, 4.59, 36.85], [1.86, 4.59, 34.53], [3.49, 6.14, 34.53], [0.22, 6.14, 32.22], [1.86, 4.59, 32.22], [1.86, 4.57, 29.9], [0.23, 6.14, 29.91], [0.25, 6.16, 27.72], [1.87, 4.58, 27.53], [1.86, 1.51, 39.01], [-3.05, 9.22, 39.23], [0.22, 3.05, 36.81], [1.86, 1.51, 36.85], [1.86, 1.51, 34.53], [3.49, 3.05, 34.53], [0.22, 3.05, 32.22], [1.86, 1.51, 32.22], [1.86, 1.54, 29.88], [0.21, 3.06, 29.88], [0.16, 3.04, 27.57], [1.85, 1.51, 27.46], [5.13, 7.68, 39.01], [3.49, 6.14, 39.23], [3.49, 9.22, 36.81], [5.13, 7.68, 36.85], [5.13, 7.68, 34.53], [-3.05, 9.22, 34.53], [3.49, 9.22, 32.22], [5.13, 7.68, 32.22], [5.13, 7.67, 29.92], [3.5, 9.23, 29.87], [3.58, 9.24, 27.56], [5.12, 7.67, 27.56], [5.13, 4.6, 39.01], [3.49, 3.05, 39.23], [3.49, 6.14, 36.81], [5.13, 4.59, 36.85], [5.13, 4.59, 34.53], [6.77, 6.14, 34.53], [3.49, 6.14, 32.22], [5.13, 4.59, 32.22], [5.12, 4.59, 29.92], [3.49, 6.13, 29.92], [3.43, 6.13, 27.75], [5.13, 4.61, 27.59], [5.13, 1.51, 39.01], [0.22, 9.22, 39.23], [3.49, 3.05, 36.81], [5.13, 1.51, 36.85], [5.13, 1.51, 34.53], [6.77, 3.05, 34.53], [3.49, 3.05, 32.22], [5.13, 1.51, 32.22], [5.12, 1.51, 29.93], [3.51, 3.06, 29.84], [3.58, 3.05, 27.42], [5.16, 1.48, 27.61]], "largest_force_eV_per_A": 0.034}, "notes_on_the_results": {"warnings": ["The slab of La₂O₃ carries a field, by which its levels are put 0.31 eV lower at the interface than in its middle. The values are less sure for that."]}, "run_times": ["structure search with the learned potential PET-MAD and D3 (208 atoms): 484 s on 16 vCPUs (AMD EPYC).", "r²SCAN+rVV10 potentials and edges of a bulk crystal in our DFT code (40 atoms): 14 s on 16 vCPUs (AMD EPYC).", "HSE06 band edges of a bulk crystal in our DFT code (40 atoms): 18 s on 60 vCPUs (AMD EPYC).", "r²SCAN+rVV10 relaxation of a slab in our DFT code (208 atoms): 6,955 s on 16 vCPUs (Intel Xeon).", "r²SCAN+rVV10 single point of a slab in our DFT code (208 atoms): 1,640 s on 60 vCPUs (Intel Xeon).", "r²SCAN+rVV10 relaxation of a slab in our DFT code, 4 runs (100 to 208 atoms): 93 to 944 s each on 16 vCPUs (AMD EPYC).", "r²SCAN+rVV10 single point of a slab in our DFT code, 3 runs (100 to 108 atoms): 130 to 215 s each on 16 vCPUs (AMD EPYC, Intel Xeon).", "r²SCAN+rVV10 relaxation of a slab in our DFT code (208 atoms): 3,755 s on 16 vCPUs (AMD EPYC).", "r²SCAN+rVV10 single point of a slab in our DFT code (208 atoms): 249 s on 60 vCPUs (AMD EPYC)."]}